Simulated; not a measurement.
{"formula": "CsPmMo2O8", "space_group": "P-3m1", "property": "effective masses", "method": {"name": "r²SCAN without spin–orbit coupling or phonons, as the bare bands' conductivity masses, averaged over each edge's carriers at 300 K", "program": "Our DFT code and BoltzTraP2 26.3.1"}, "notes": ["A carrier's mass is the harmonic mean over directions.", "The distance to the next band is the least at one k-point, among the states within 0.1 eV of the edge.", "Real 4f levels, which are left out, can lie within the gap, and then take the place of a band edge.", "The remaining notes are on the crystal's structure and ground state.", "Pm is calculated as trivalent, with its 4f electrons held in the core, so their moment and levels are left out. Its PAW file is pslibrary's, regenerated with an added f projector that was set by agreement with VASP.", "The gap in r²SCAN is usually too narrow, but the 4f levels that are left out, above all Pr's and Tb's, can really lie inside a wide gap, and make the real one narrower still."], "caution": "Some of these results are doubtful; see the notes after them.", "structure": {"cell": {"a": 6.093, "c": 8.275}, "sites": [["Cs", "1a", 0, 0, 0], ["Pm", "1b", 0, 0, 0.5], ["Mo", "2d", "1/3", "2/3", 0.2563], ["O", "2d", "1/3", "2/3", 0.0483], ["O", "6i", 0.1736, 0.8264, 0.3258]], "relaxed_in": "r²SCAN", "starting_structure": "a guess, made by putting other elements into another crystal's structure, and relaxing or resizing it with learned potentials"}, "values": {"electron_mass_mₑ": 1.5, "electron_masses_by_direction_mₑ": {"in the ab plane": 1.1, "along c": 5.1}, "electron_density_of_states_mass_mₑ": 2.5, "effective_density_of_conduction_states_at_300_K_per_cm3": 9.9e+19, "conduction_bottom_at": "Γ", "distance_to_the_next_conduction_band_eV": 0.0, "hole_mass_mₑ": 5.2, "hole_masses_by_direction_mₑ": {"in the ab plane": 5.2, "along c": 5.3}, "hole_density_of_states_mass_mₑ": 12, "effective_density_of_valence_states_at_300_K_per_cm3": 1.1e+21, "valence_top_at": "M", "distance_to_the_next_valence_band_eV": 0.0}, "ground_state": {"method": "r²SCAN", "program": "our DFT code", "energy_above_hull_meV_per_atom": 42, "magnetic_order_without_4f_moments": "none"}, "notes_on_the_results": {"notes": ["Two bands meet at the conduction bottom, to within 5 meV.", "The remaining notes are on the crystal's structure and ground state.", "The crystal lies 42 meV per atom above another structure of this formula, one built by analogy with a form of CsSmMo₂O₈, in space group P2/c."], "on_the_method": {"known_error": "We have no test on bands as narrow as its holes', whose masses depend strongly on the functional, and whose real carriers often hop as small polarons."}}, "run_times": {"this_property": ["Our DFT code, r²SCAN single point with band energies (12 atoms, 36 k-points, bands at 31 k-points): 12 s on 4 vCPUs (Intel Xeon).", "Our DFT code, r²SCAN single point with band energies, 4 runs (12 atoms, 36 k-points): from 7 s (bands at 199 k-points) to 17 s (bands at 320 k-points) on 16 vCPUs, summing to 50 s.", "BoltzTraP2, band interpolation and Boltzmann transport (12 atoms, 9 bands, 278 irreducible k-points): 5 s on 4 vCPUs (AMD EPYC).", "Together these used 14 vCPU-minutes."]}}